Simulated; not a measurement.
{"property": "how strain changes a point defect's energies", "host": "zinc-blende InP", "formula": "InP", "defect": "P on a site of In paired with an interstitial H", "symbol": "P_In–H_i", "method": "Plane-wave PAW DFT, in a supercell of 256 sites with one k-point away from Γ, Gaussian smearing of 0.01 eV and no symmetry, at 0 K and without vibrations, dispersion or spin–orbit coupling. Each charge starts from its own lowest site, structure and spin, which a search of many sites, rebonded shapes and random moves had found in r²SCAN and HSE06, without strain and with an older build. HSE06 relaxed the atoms to 0.005 eV/Å without strain, and to 0.01 at each strain of the series. DD-r²SCAN and r²SCAN each moved the atoms again, without strain. Each method has its own lattice and elastic constants, and its cutoff's middle is 510 eV in HSE06, 570 eV in DD-r²SCAN and 570 eV in r²SCAN. DD-r²SCAN is a dielectric-dependent global hybrid on r²SCAN, whose 10.3% of exact exchange is the inverse of r²SCAN's optical permittivity. Each relaxed cell was searched for lower electronic states. A strained one starts from the unstrained structure and magnetic order, so another form may come lower under strain. Dipoles come from the stress less the perfect supercell's, averaged over the defect's own symmetry. Charged formation energies have Kumagai and Oba's correction, with r²SCAN's static permittivity and its slope in the strain. Their dipoles take the band edge's own slope, in place of the program's estimated offset.", "known_error": "Against measurements, and as a share of their mean size, HSE06 missed the volumes of 12 dopants in Si, Ge, GaAs and diamond by 20% on average, the pressure shifts of 16 levels in Si, Ge, GaAs and InP by 19%, and the traceless dipoles of 6 defects in Si and diamond by 26%, with every clear sign right. Most of those levels' shifts are largely the band's own. No other host was checked, and so no oxide or nitride.", "definitions": "Strain and stress are positive in tension. The conventional cell's a lies along x and its b in the plane of x and y, and tensors are listed as xx, yy, zz, yz, xz and xy. The elastic dipole is minus the formation energy's slope in the strain, with the atoms' chemical potentials fixed. The relaxation volume is that energy's slope in the pressure, where 1 Å³ is 6.24 meV/GPa. It's the crystal's change of volume at a fixed number of sites. An atom's listed neighbours are only its nearest, and may leave out bonds that are over about a tenth longer. A charged defect's values depend on where its electrons go, and have the Fermi level tied to the valence band's top unless they name the conduction band. Where a strain splits either edge, dipoles and slopes take its mean, while the series takes the highest valence state and the lowest conduction one. Under biaxial strain the crystal is a film on the named plane with a free face, and under uniaxial stress a bar along the named direction with free sides, both by linear elasticity. Slopes are for the printed orientation under each equivalent plane or direction. The series takes at each sign the one that lowers the energy most, as if the defect could turn.", "notes": [], "host_crystal": {"space_group": "F-43m", "a_b_c_Å": {"HSE06": [5.902, 5.902, 5.902], "DD-r²SCAN": [5.892, 5.892, 5.892], "r²SCAN": [5.907, 5.907, 5.907]}, "volume_per_atom_Å3": {"HSE06": 25.7, "DD-r²SCAN": 25.57, "r²SCAN": 25.76}, "bulk_modulus_GPa": {"HSE06": 69, "DD-r²SCAN": 71, "r²SCAN": 68}, "elastic_constants_in_HSE06_GPa": {"C11": 100, "C12": 54, "C44": 47}, "band_gap_eV": {"HSE06": 1.36, "DD-r²SCAN": 1.53, "r²SCAN": 1.03}, "gap_under_pressure_meV_per_GPa": {"HSE06": 88.6, "DD-r²SCAN": 87.6, "r²SCAN": 85.4}, "dipole_to_add_per_unit_charge_for_the_conduction_band_in_HSE06_eV": [6.1, 6.1, 6.1, 0.0, 0.0, 0.0]}, "states": [{"charge": 1, "net_spin_μB": 0, "structure_in_HSE06": {"point_group_within_0.04_Å": "3m", "in_words": "One H lies between the sites, with 1 P at 1.42 Å. One P has 3 P at 2.27 Å, and lies on a site of In, which in the perfect crystal has 4 neighbours at a mean 2.56 Å. One P has 1 H at 1.42 Å and 3 In at 2.55 Å, and lies 0.65 Å from a site of P, which in the perfect crystal has 4 neighbours at a mean 2.56 Å.", "nearest_atoms_Å": ["P -1.54 1.54 -1.54", "P 0.36 -0.36 0.36", "H 1.18 -1.18 1.18", "P -2.87 0.28 -2.87", "P -0.28 2.87 -2.87", "P -2.87 2.87 -0.28", "In -1.56 -1.55 1.55", "In 1.55 1.56 1.55", "In 1.55 -1.55 -1.56"]}, "Bader_charges_and_volumes_in_HSE06": "H -0.52 e and 6.9 Å³; P +0.05 e and 23.5 Å³; P -0.19 e and 25.7 Å³; the perfect host's In +0.99 e and 21.4 Å³; the perfect host's P -0.99 e and 30.0 Å³", "elastic_dipole_eV": {"HSE06": [-1.1, -1.1, -1.1, -3.6, 3.6, -3.6], "DD-r²SCAN": [-1.0, -1.0, -1.0, -3.6, 3.6, -3.6], "r²SCAN": [-0.9, -0.9, -0.9, -3.4, 3.4, -3.4]}, "relaxation_volume_Å3": {"HSE06": -2.6, "DD-r²SCAN": -2.3, "r²SCAN": -2.1}, "relaxation_volume_with_the_Fermi_level_at_the_conduction_band_Å3": {"HSE06": 11.6, "DD-r²SCAN": 11.7, "r²SCAN": 11.6}, "slopes_of_the_formation_energy": {"meV_per_%_of_biaxial_strain": {"(0 0 1), (0 1 0), (1 0 0)": {"HSE06": 10, "DD-r²SCAN": 9, "r²SCAN": 8}}, "meV_per_%_of_strain_under_uniaxial_stress": {"[1 1 0], [1 0 -1], [0 1 1]": {"HSE06": 41, "DD-r²SCAN": 41, "r²SCAN": 39}, "[1 -1 0], [0 1 -1], [1 0 1]": {"HSE06": -31, "DD-r²SCAN": -31, "r²SCAN": -31}}}}], "agreement_of_the_methods": "Each of the defect's volumes and slopes has 3 methods. Of the 5 that aren't close to zero, they agree on every sign, and their range is a median 7% of the largest size.", "series_in_HSE06": {"hydrostatic_pressure": {"volume_change_%": [-1.5, 0.0, 1.5], "pressure_GPa": [1.08, 0.0, -1.0], "band_gap_eV": [1.456, 1.364, 1.272], "charge_+1": {"change_in_formation_energy_meV": [-19, 0, 14], "the_same_at_the_conduction_band_meV": [73, 0, -78], "mean_distance_from_H_to_its_1_nearest_P_Å": [1.424, 1.424, 1.423], "mean_distance_from_P_to_its_3_nearest_P_Å": [2.257, 2.266, 2.275], "mean_distance_from_P_to_its_1_nearest_H_Å": [1.424, 1.424, 1.423]}}, "biaxial_strain_on_(0 0 1)_unless_another_is_named": {"strain_%": [-2.0, -1.0, 0.0, 1.0, 2.0], "stress_GPa": [-2.05, -0.99, 0.0, 0.94, 1.82], "volume_change_per_unit_strain": 0.93, "band_gap_eV": [1.398, 1.384, 1.364, 1.24, 1.119], "rise_of_the_valence_top_beyond_its_mean_slope_meV": [75, 36, 0, 66, 127], "what_spin–orbit_coupling_would_add_to_that_rise_meV": [-3, -2, 0, -21, -28], "charge_+1": {"change_in_formation_energy_meV": [40, 22, 0, 73, 135], "the_same_at_the_conduction_band_meV": [74, 42, 0, -51, -110], "mean_distance_from_H_to_its_1_nearest_P_Å": [1.424, 1.424, 1.424, 1.423, 1.423], "mean_distance_from_P_to_its_3_nearest_P_Å": [2.255, 2.26, 2.266, 2.272, 2.277], "mean_distance_from_P_to_its_1_nearest_H_Å": [1.424, 1.424, 1.424, 1.423, 1.423]}}, "uniaxial_stress_along_[1 1 0]_unless_another_is_named": {"strain_%": [-1.0, 0.0, 1.0], "stress_GPa": [-0.97, 0.0, 0.94], "volume_change_per_unit_strain": 0.46, "band_gap_eV": [1.339, 1.364, 1.302], "rise_of_the_valence_top_beyond_its_mean_slope_meV": [51, 0, 32], "what_spin–orbit_coupling_would_add_to_that_rise_meV": [-18, 0, -8], "charge_+1": {"direction": ["[1 1 0]", null, "[1 -1 0]"], "change_in_formation_energy_meV": [9, 0, -1], "the_same_at_the_conduction_band_meV": [-16, 0, -63], "mean_distance_from_H_to_its_1_nearest_P_Å": [1.423, 1.424, 1.423], "mean_distance_from_P_to_its_3_nearest_P_Å": [2.262, 2.266, 2.267], "mean_distance_from_P_to_its_1_nearest_H_Å": [1.423, 1.424, 1.423]}}}, "run_times": ["HSE06 relaxation and search for lower states of the perfect supercell, in the DFT code (256 atoms): 87 s on one H200.", "HSE06 relaxation and search for lower states, in the DFT code (257 atoms): 96 s on one H200.", "HSE06 relaxations and searches for lower states under strain of the perfect supercell, in the DFT code, 3 runs (256 atoms): 165 to 314 s each on one H200.", "HSE06 relaxations and searches for lower states under strain of the perfect supercell, in the DFT code (256 atoms): 186 s on one H100.", "HSE06 relaxations and searches for lower states under strain, in the DFT code (257 atoms): 742 s on one H200.", "DD-r²SCAN relaxation and search for lower states of the perfect supercell, in the DFT code (256 atoms): 119 s on one H200.", "DD-r²SCAN relaxation and search for lower states, in the DFT code (257 atoms): 126 s on one H200.", "r²SCAN relaxation and search for lower states of the perfect supercell, in the DFT code (256 atoms): 238 s on 32 vCPUs (AMD EPYC).", "r²SCAN relaxation and search for lower states, in the DFT code (257 atoms): 240 s on 32 vCPUs (AMD EPYC)."]}